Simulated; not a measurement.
{"formula": "K2ZrTeS2", "space_group": "Cmcm", "property": "band gap", "method": {"name": "HSE06, without phonons or spin–orbit coupling, but for the values that name the coupling", "program": "dft", "known_error": "In our tests on 150 semiconductors to which it gave 1 to 4 eV, HSE06 missed the measured gap by 0.3 eV on average, and was up to about 1 eV too narrow in ionic ones."}, "notes": ["The change that spin–orbit coupling makes to the gap is from HSE06 made self-consistent with it.", "Coordinates of k are in the reciprocal axes of the conventional cell."], "structure": {"cell": {"a": 11.686, "b": 9.233, "c": 6.815}, "sites": [["K", "8g", 0.1705, 0.1876, 0.25], ["Zr", "4c", 0, 0.5749, 0.25], ["Te", "4c", 0, 0.8671, 0.25], ["S", "8e", 0.3525, 0, 0]], "relaxed_in": "r²SCAN+rVV10", "starting_structure": "a guess, made by putting other elements into another crystal's structure, and relaxing or resizing it with learned potentials"}, "values": {"band_gap_eV": 1.68, "gap_type": "direct", "valence_top_at": "zone-boundary point k = (1, 0, 0)", "conduction_bottom_at": "zone-boundary point k = (1, 0, 0)", "least_direct_gap_eV": 1.68, "band_gap_with_spin_orbit_eV": 1.64, "least_direct_gap_with_spin_orbit_eV": 1.64}, "ground_state": {"method": "r²SCAN+rVV10", "program": "dft", "energy_above_hull_meV_per_atom": 0, "band_gap_eV": 1.26, "band_gap_with_spin_orbit_eV": 1.22, "magnetic_order": "none"}, "run_times": {"this_property": ["HSE06 single point with band energies, 2 runs (12 atoms): 14 s (36 k-points, bands at 2 k-points) and 17 s (3×3×3 k-mesh, bands at 1 k-point) on 16 vCPUs.", "HSE06+SOC single point with band energies (12 atoms, 3×3×3 k-mesh, bands at 1 k-point): 54 s on 32 vCPUs (Intel Xeon).", "Together these used 37 vCPU-minutes."]}}